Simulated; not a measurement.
{"material": "amorphous Si₅₁Ta₃₂Al₁₇ oxynitride with 35% N", "family": "silicate, aluminate and oxynitride glasses", "design": {"Al": 17, "Mg": 0, "Sr": 0, "La": 0, "Y": 0, "Sc": 0, "Ta": 32, "Ti": 0, "nitrogen": 35}, "nominal_atomic_percent": {"Si": 18.44, "Ta": 11.57, "Al": 6.15, "O": 41.5, "N": 22.35}, "method": "One small cell of this glass, which a learned potential quenched from the melt. r²SCAN in the DFT code relaxed the atoms without spin, in a cell whose volume the potential had set, and HSE06 was run on the result. A gap lies between a cell's highest filled and lowest empty levels at Γ, so tail and defect states count. The formation energy is from the elements' crystals and O₂ and N₂ molecules, with no correction. The quench is many orders of magnitude faster than any real melt's, and the glass has no hydrogen or pores, so a deposited film may be denser or lighter. This composition may crystallise, unmix or lose nitrogen when it is really melted.", "check_against_measurements": "None of these values has been checked against measurements.", "atoms_in_the_cell": {"Al": 5, "N": 18, "O": 33, "Si": 15, "Ta": 9}, "shows_crystalline_order": false, "formation_energy_ev_per_atom": -2.179, "r2scan_gap_ev": 2.619, "hse06_gap_ev": 3.516, "relaxation": {"converged": true, "steps": 9, "energy_change_ev": -0.256, "largest_force_left_ev_per_angstrom": 0.041}, "structure_from_the_learned_potential": {"cubic_cell_side_angstrom": 10.299, "positions_angstrom": {"Al": [[8.808, 6.194, 5.886], [6.226, 4.647, 0.615], [9.052, 3.596, 2.891], [2.885, 2.339, 0.863], [7.636, 1.224, 7.095]], "N": [[3.798, 2.503, 2.372], [5.833, 1.442, 7.79], [5.948, 0.491, 3.331], [8.741, 0.032, 8.091], [7.843, 0.937, 0.545], [7.568, 8.773, 10.259], [0.133, 9.444, 5.168], [3.884, 3.7, 8.354], [6.931, 5.987, 5.711], [5.158, 9.288, 0.718], [1.824, 6.153, 8.308], [8.191, 8.994, 2.831], [9.535, 7.323, 7.383], [6.466, 3.237, 9.747], [4.26, 7.26, 6.364], [1.261, 1.505, 0.501], [9.598, 7.008, 4.401], [4.232, 9.419, 8.465]], "O": [[9.588, 6.97, 1.652], [9.259, 1.814, 3.218], [7.551, 0.404, 5.497], [2.526, 9.577, 0.417], [6.162, 3.902, 3.842], [1.156, 2.811, 8.201], [4.834, 6.086, 3.915], [9.817, 4.946, 6.906], [4.114, 1.469, 10.008], [6.497, 6.288, 0.065], [1.762, 6.094, 0.762], [4.878, 10.224, 5.779], [1.702, 7.437, 6.036], [10.202, 4.459, 1.889], [9.378, 2.882, 9.854], [9.905, 5.638, 9.67], [0.619, 9.932, 2.383], [3.126, 1.2, 7.229], [6.379, 8.403, 5.025], [4.023, 6.971, 9.28], [8.667, 2.574, 6.727], [7.392, 6.189, 3.024], [0.951, 2.942, 5.755], [9.102, 4.145, 4.612], [1.937, 3.707, 0.078], [6.469, 7.775, 7.745], [2.013, 7.358, 3.708], [3.908, 2.554, 5.265], [1.478, 9.12, 7.963], [4.454, 4.788, 0.686], [2.815, 4.8, 5.716], [7.692, 3.65, 1.553], [10.125, 9.584, 10.223]], "Si": [[7.883, 2.631, 0.204], [5.142, 2.587, 8.89], [9.743, 3.487, 5.987], [0.105, 6.022, 8.161], [8.603, 10.014, 9.773], [6.218, 10.013, 4.853], [4.551, 0.403, 7.303], [8.671, 7.26, 2.973], [0.708, 2.689, 9.738], [0.767, 7.825, 4.701], [6.0, 7.343, 6.241], [6.375, 5.507, 4.15], [0.16, 5.766, 0.96], [3.958, 10.035, 10.062], [1.048, 10.19, 0.801]], "Ta": [[9.521, 10.295, 3.581], [2.66, 3.019, 6.816], [10.074, 9.145, 7.187], [6.799, 9.913, 1.627], [3.244, 6.385, 4.931], [4.958, 2.352, 3.733], [3.052, 5.288, 9.824], [2.9, 7.762, 7.786], [5.999, 7.893, 9.607]]}}, "structure_relaxed_by_dft": {"cubic_cell_side_angstrom": 10.299, "positions_angstrom": {"Al": [[8.79, 6.207, 5.899], [6.202, 4.644, 0.604], [9.072, 3.581, 2.901], [2.908, 2.362, 0.879], [7.624, 1.225, 7.113]], "N": [[3.876, 2.499, 2.38], [5.809, 1.448, 7.775], [5.974, 0.474, 3.32], [8.746, 0.033, 8.106], [7.817, 0.94, 0.531], [7.617, 8.745, 10.272], [0.099, 9.413, 5.17], [3.859, 3.714, 8.364], [6.93, 5.972, 5.718], [5.192, 9.276, 0.665], [1.815, 6.154, 8.296], [8.231, 8.997, 2.838], [9.544, 7.355, 7.367], [6.469, 3.243, 9.742], [4.255, 7.247, 6.343], [1.289, 1.512, 0.543], [9.6, 6.957, 4.404], [4.177, 9.434, 8.428]], "O": [[9.582, 6.975, 1.649], [9.235, 1.78, 3.225], [7.541, 0.388, 5.53], [2.535, 9.543, 0.416], [6.203, 3.891, 3.836], [1.151, 2.819, 8.221], [4.845, 6.063, 3.933], [9.793, 4.968, 6.913], [4.1, 1.446, 10.019], [6.502, 6.273, 0.075], [1.746, 6.118, 0.762], [4.871, 10.244, 5.76], [1.751, 7.451, 6.021], [10.196, 4.471, 1.891], [9.388, 2.865, 9.88], [9.888, 5.645, 9.67], [0.672, 9.919, 2.392], [3.096, 1.226, 7.191], [6.377, 8.395, 5.027], [4.039, 6.954, 9.229], [8.642, 2.578, 6.745], [7.388, 6.199, 3.027], [0.919, 2.936, 5.768], [9.097, 4.12, 4.611], [1.942, 3.722, 0.095], [6.483, 7.795, 7.727], [1.957, 7.321, 3.69], [3.916, 2.606, 5.276], [1.437, 9.094, 7.96], [4.434, 4.809, 0.697], [2.754, 4.837, 5.7], [7.696, 3.629, 1.567], [10.137, 9.613, 10.251]], "Si": [[7.885, 2.642, 0.214], [5.152, 2.621, 8.853], [9.715, 3.489, 6.004], [0.1, 6.042, 8.161], [8.621, 10.01, 9.785], [6.225, 10.004, 4.864], [4.52, 0.419, 7.274], [8.688, 7.248, 2.981], [0.727, 2.691, 9.768], [0.757, 7.794, 4.721], [6.0, 7.327, 6.239], [6.388, 5.49, 4.159], [0.147, 5.769, 0.958], [3.955, 10.027, 10.044], [1.084, 10.193, 0.798]], "Ta": [[9.555, 10.283, 3.56], [2.63, 3.029, 6.821], [10.066, 9.185, 7.165], [6.771, 9.946, 1.625], [3.231, 6.378, 4.886], [4.978, 2.347, 3.769], [3.038, 5.315, 9.836], [2.914, 7.748, 7.767], [6.07, 7.894, 9.603]]}}, "run_times": ["a learned potential's quench at 7 K/ps in LAMMPS, 4 melts to a run, 4 runs (398 to 401 atoms): 3,700 to 4,011 s each on 4 vCPUs (AMD EPYC).", "a learned potential's quench of 6 small cells in LAMMPS (80 atoms): 233 s on 4 vCPUs (AMD EPYC).", "r²SCAN relaxation, 6 runs (80 to 81 atoms): 20 to 83 s each on 16 vCPUs (AMD EPYC, Intel Xeon).", "r²SCAN single point, 6 runs (80 to 81 atoms): 5 to 9 s each on 16 vCPUs (AMD EPYC, Intel Xeon).", "HSE06 single point, 6 runs (80 to 81 atoms): 16 to 49 s each on 16 vCPUs (AMD EPYC, Intel Xeon)."]}